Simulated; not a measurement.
{"material": "P-62m CaP(10-10) on I4₁/amd HfSiO₄(101)", "family": "junctions of semiconductors and insulators", "design": {"substrate": "HfSiO4", "film": "CaP", "fit": 1}, "method": "One abrupt interface between two stoichiometric slabs in vacuum, at 0 K, with the film strained to the substrate. Indices are on the axes of each space group's standard setting. Each crystal was relaxed beforehand in r²SCAN+rVV10 in VASP. The learned potential PET-MAD ranked its faces and endings, and with D3 chose the arrangement, and but for magnetic metals and some other magnets set the film's thinning and inner displacements and each slab's far face, which DFT holds as they are. r²SCAN+rVV10 in our DFT code (PAW, 480 eV, dipole correction) relaxed up to 6 Å on each side of the interface, and the same atoms of each slab alone, for up to three pairs of endings. The values are those of the pair with the highest work of separation less the cost of its two cuts, which is the potential's less what the bare slabs gain in DFT. Band edges are those of the unstrained bulk crystals in HSE06, plus any spin–orbit shift from r²SCAN in VASP, lined up by the atoms' potentials in each slab's middle, and followed to the interface along any field there.", "check_against_measurements": {"summary": "The valence offsets were compared with published measurements on 103 pairs, whatever face was measured, and the conduction offsets on 40, many of them derived from measured gaps. They were 0.91 and 0.93 eV off (root mean square). Half of the valence offsets were within 0.38 eV, but 19 missed by over 1 eV, and the worst by 3.9 eV. Sorted afterwards, those with a face that is said to be made neutral by a partly filled plane, or with a warning of a field, did no better than predicting no change, and those with a gap of over 6 eV were about 1.2 eV off. The work and the dipole are unchecked. About a fifth of the library was added after this comparison: most of its magnets, ordered alloys and semimetals, every crystal of over 24 atoms, and those with Pr, Nd or a noble gas.", "properties": {"valence offset": {"bar": "missed, with a mean error in a change of 0.92 eV, against a bar of 0.35 and 1.76 for predicting no change", "least_change_taken_as_resolved": "0.95 eV"}, "conduction offset": {"bar": "missed, with a mean error in a change of 0.70 eV, against a bar of 0.35 and 1.42 for predicting no change", "least_change_taken_as_resolved": "0.95 eV"}}}, "warnings": ["Nothing tests how far the two crystals would react in time, or whether this interface could be grown. Other faces, endings or oxygen contents can give very different values."], "caution": "Some of these results are doubtful; see the notes after them.", "substrate": {"formula": "HfSiO4", "space_group": "I4_1/amd", "lattice_lengths_A": [6.557, 6.557, 5.963], "face": "(101)", "cells_in_the_ending": 1, "outer_planes_before_relaxing": "Hf, O₃ at 0.4 Å, SiO at 1.1 Å, SiO at 2.2 Å", "on_the_relaxed_bare_face": "each element's outermost atom lies at a depth of 0.0 Å for O, 0.2 Å for Hf and 0.8 Å for Si", "hse06_gap_eV": 7.29, "r2scan_rvv10_gap_without_spin_orbit_coupling_eV": 6.06, "spin_orbit_coupling_included": true, "bare_ionisation_energy_eV": 7.26, "bare_electron_affinity_eV": -0.03}, "film": {"formula": "CaP", "space_group": "P-62m", "lattice_lengths_A": [7.626, 7.626, 5.704], "face": "(10-10)", "cells_in_the_ending": 1, "outer_planes_before_relaxing": "CaP₂, Ca at 0.3 Å, Ca₂P₂ at 2.4 Å", "on_the_relaxed_bare_face": "each element's outermost atom lies at a depth of 0.0 Å for Ca and 0.0 Å for P", "note": "The lattice lengths are the unstrained crystal's, and the bare levels the strained film's.", "hse06_gap_eV": 1.03, "r2scan_rvv10_gap_without_spin_orbit_coupling_eV": 0.59, "spin_orbit_coupling_included": false, "bare_ionisation_energy_eV": 3.23, "bare_electron_affinity_eV": 2.2}, "fit": "2 cells of CaP(10-10) on 3 of HfSiO₄(101), with [0001] along [1-1-1], in 87.2 Å² and 276 atoms; the film is strained by +4.3% and −4.0% in the plane and −0.2% along its normal", "values": {"valence_offset_eV": 4.43, "conduction_offset_eV": -1.84, "work_of_separation_J_per_m2": 1.86, "shortest_distance_across_A": 2.22, "interface_dipole_eV": 0.39, "alignment": "straddling (type I), with the lower conduction edge in CaP and the higher valence edge in CaP"}, "standard_errors": {}, "definitions": {"valence_offset_eV": "The film's valence edge less the substrate's.", "conduction_offset_eV": "The film's conduction edge less the substrate's.", "work_of_separation_J_per_m2": "The energy to part the interface into two relaxed slabs, with the film still strained.", "shortest_distance_across_A": "The shortest distance between an atom of the substrate and one of the film.", "interface_dipole_eV": "How far joining raises the film's levels against the substrate's, from where a common vacuum level puts them."}, "search": ["the learned potential PET-MAD, with D3's dispersion, relaxed 32 placings, and has a work of separation of 1.97 J/m² for this one", "HfSiO₄ ends, before relaxing and in one cell of its face, in Hf, O₃ at 0.4 Å, SiO at 1.1 Å, SiO at 2.2 Å", "CaP ends, before relaxing and in one cell of its face, in CaP₂, Ca at 0.3 Å, Ca₂P₂ at 2.4 Å"], "other_endings": [], "bonding": "shortest distance across 2.22 Å (Ca–O, the film's atom first); contacts within 1.17 times their covalent radii and 0.7 Å of both atoms' shortest: Ca–O 11.5 per nm² at 2.22–2.63 Å, P–Hf 4.6 per nm² at 2.50–2.73 Å", "structure": {"cell_A": [[5.512, 0.0, 0.0], [-0.675, 15.814, 0.0], [0.0, 0.0, 60.48]], "symbols": "Hf O O O O Si Si O O O O Hf Hf O O O O Si Si O O O O Hf Hf O O O O Si Si O O O O Hf Hf O O O O Si Si O O O O Hf Hf O O O O Si Si O O O O Hf Hf O O O O Si Si O O O O Hf Hf O O O O Si Si O O O O Hf Hf O O O O Si Si O O O O Hf Hf O O O O Si Si O O O O Hf Hf O O O O Si Si O O O O Hf Hf O O O O Si Si O O O O Hf Hf O O O O Si Si O O O O Hf Hf O O O O Si Si O O O O Hf Hf O O O O Si Si O O O O Hf Hf O O O O Si Si O O O O Hf Ca P P Ca Ca Ca P P Ca P P Ca Ca P P Ca Ca Ca P P Ca P P Ca Ca P P Ca Ca Ca P P Ca P P Ca Ca P P Ca Ca Ca P P Ca P P Ca Ca P P Ca Ca Ca P P Ca P P Ca Ca P P Ca Ca Ca P P Ca P P Ca Ca P P Ca Ca Ca P P Ca P P Ca Ca P P Ca Ca Ca P P Ca P P Ca", "substrate_atoms": 180, "positions_from_the_learned_potential_A": [[4.5, 3.33, 6.89], [3.13, 4.77, 6.72], [-0.03, 1.6, 6.72], [2.88, 2.13, 7.18], [0.55, 4.49, 7.54], [0.28, 0.2, 7.46], [2.95, 2.19, 8.76], [4.29, 3.17, 8.9], [0.4, 0.3, 9.14], [1.69, 2.77, 9.57], [3.14, 0.81, 9.57], [0.31, 4.31, 9.85], [1.39, 1.03, 10.93], [-0.04, 2.54, 11.28], [4.03, 4.49, 11.28], [1.27, 5.02, 11.54], [2.86, 2.11, 12.03], [4.16, 3.08, 12.05], [1.41, 5.12, 13.15], [1.1, 0.81, 13.17], [4.3, 3.18, 13.66], [4.0, 0.39, 13.95], [1.55, 3.71, 13.95], [2.55, 1.89, 14.26], [5.31, 3.93, 15.36], [2.24, 0.15, 15.66], [0.8, 2.1, 15.66], [3.55, 2.63, 15.95], [1.25, 5.0, 16.44], [0.94, 0.69, 16.46], [3.69, 2.73, 17.56], [5.0, 3.7, 17.58], [1.08, 0.8, 18.07], [2.39, 3.28, 18.36], [3.83, 1.33, 18.36], [0.94, 4.77, 18.67], [2.08, 1.54, 19.77], [0.63, 3.03, 20.08], [4.7, 4.99, 20.08], [0.33, 0.24, 20.36], [3.53, 2.61, 20.85], [4.84, 3.58, 20.87], [0.47, 0.35, 21.97], [1.77, 1.31, 21.99], [4.98, 3.7, 22.49], [4.67, 0.88, 22.76], [2.23, 4.23, 22.79], [3.24, 2.39, 23.06], [0.47, 4.42, 24.2], [2.93, 0.64, 24.51], [1.51, 2.61, 24.49], [4.31, 3.05, 24.78], [0.29, 0.25, 25.18], [1.62, 1.2, 25.26], [4.36, 3.19, 26.41], [0.13, 4.21, 26.43], [1.68, 1.27, 26.88], [2.95, 3.71, 26.96], [4.54, 1.83, 27.31], [0.04, 0.07, 27.34], [0.6, 8.6, 6.89], [4.74, 10.04, 6.72], [1.58, 6.87, 6.72], [4.49, 7.4, 7.18], [2.16, 9.76, 7.54], [1.89, 5.48, 7.46], [4.57, 7.46, 8.76], [0.39, 8.45, 8.9], [2.02, 5.57, 9.14], [3.3, 8.04, 9.57], [4.75, 6.08, 9.57], [1.92, 9.58, 9.85], [3.0, 6.3, 10.93], [1.57, 7.81, 11.28], [0.13, 9.76, 11.28], [2.88, 10.29, 11.54], [4.47, 7.39, 12.03], [0.26, 8.35, 12.05], [3.02, 10.39, 13.15], [2.71, 6.08, 13.17], [0.4, 8.45, 13.66], [0.1, 5.66, 13.95], [3.16, 8.98, 13.95], [4.16, 7.16, 14.26], [1.41, 9.2, 15.36], [3.85, 5.42, 15.66], [2.41, 7.37, 15.66], [5.17, 7.9, 15.95], [2.86, 10.27, 16.44], [2.55, 5.96, 16.46], [-0.21, 8.0, 17.56], [1.1, 8.97, 17.58], [2.69, 6.07, 18.07], [4.0, 8.55, 18.36], [-0.07, 6.6, 18.36], [2.55, 10.04, 18.67], [3.69, 6.81, 19.77], [2.24, 8.31, 20.08], [0.8, 10.26, 20.08], [1.94, 5.51, 20.36], [5.15, 7.89, 20.85], [0.94, 8.85, 20.87], [2.08, 5.62, 21.97], [3.38, 6.58, 21.99], [1.04, 8.91, 22.52], [0.78, 6.19, 22.78], [3.83, 9.47, 22.76], [4.8, 7.61, 23.07], [2.08, 9.68, 24.11], [4.54, 5.96, 24.52], [3.18, 7.95, 24.6], [0.59, 8.59, 25.23], [1.89, 5.61, 25.22], [3.25, 6.5, 25.37], [0.51, 8.53, 26.86], [1.73, 9.45, 27.51], [3.37, 6.51, 26.98], [4.66, 9.07, 27.58], [0.71, 7.06, 27.54], [1.7, 5.23, 27.41], [2.21, 13.87, 6.89], [0.84, 15.31, 6.72], [3.19, 12.14, 6.72], [0.59, 12.67, 7.18], [3.77, 15.03, 7.54], [3.5, 10.75, 7.46], [0.67, 12.73, 8.76], [2.0, 13.72, 8.9], [3.63, 10.84, 9.14], [4.91, 13.31, 9.57], [0.85, 11.35, 9.57], [3.53, 14.85, 9.85], [4.61, 11.57, 10.93], [3.19, 13.08, 11.28], [1.74, 15.03, 11.28], [4.49, 15.56, 11.54], [0.57, 12.66, 12.03], [1.87, 13.62, 12.05], [4.63, 15.66, 13.15], [4.32, 11.35, 13.17], [2.01, 13.72, 13.66], [1.71, 10.93, 13.95], [4.77, 14.25, 13.95], [0.26, 12.43, 14.26], [3.02, 14.47, 15.36], [-0.05, 10.69, 15.66], [4.02, 12.64, 15.66], [1.27, 13.17, 15.95], [4.47, 15.54, 16.44], [4.16, 11.24, 16.46], [1.41, 13.27, 17.56], [2.71, 14.24, 17.58], [4.3, 11.34, 18.07], [0.1, 13.82, 18.36], [1.55, 11.87, 18.36], [4.16, 15.31, 18.67], [-0.21, 12.08, 19.77], [3.85, 13.58, 20.08], [2.41, 15.53, 20.08], [3.55, 10.79, 20.36], [1.25, 13.16, 20.85], [2.55, 14.12, 20.87], [3.69, 10.89, 21.97], [5.0, 11.85, 21.99], [2.68, 14.21, 22.48], [2.39, 11.42, 22.77], [-0.08, 14.75, 22.77], [0.93, 12.94, 23.06], [3.67, 14.96, 24.14], [0.66, 11.19, 24.49], [4.66, 13.12, 24.48], [1.93, 13.75, 24.79], [3.54, 10.69, 25.22], [4.84, 11.71, 25.25], [2.05, 13.78, 26.4], [3.39, 14.71, 26.58], [4.97, 11.82, 26.85], [0.79, 14.41, 27.21], [2.15, 12.3, 27.01], [3.33, 10.67, 27.39], [4.76, 2.51, 53.76], [0.94, 0.32, 53.73], [3.14, 0.33, 53.67], [1.81, 5.71, 53.57], [1.99, 1.82, 51.53], [4.52, 7.07, 51.59], [0.26, 4.27, 51.66], [3.52, 4.29, 51.71], [1.84, 5.52, 49.54], [0.58, 8.2, 49.4], [2.87, 8.21, 49.4], [4.7, 2.86, 49.27], [4.53, 6.81, 47.34], [0.75, 4.25, 47.2], [3.03, 4.26, 47.2], [2.01, 1.56, 47.07], [1.82, 5.74, 45.01], [4.69, 3.08, 45.01], [0.42, 0.3, 45.01], [3.69, 0.31, 45.01], [2.01, 1.56, 42.95], [0.75, 4.25, 42.81], [3.03, 4.26, 42.81], [4.54, 6.81, 42.68], [4.7, 2.86, 40.75], [0.92, 0.29, 40.61], [3.2, 0.3, 40.61], [1.84, 5.51, 40.47], [1.99, 1.79, 38.41], [4.53, 7.03, 38.42], [0.25, 4.25, 38.42], [3.53, 4.26, 38.42], [1.84, 5.51, 36.36], [0.58, 8.2, 36.22], [2.87, 8.21, 36.22], [4.7, 2.86, 36.09], [4.49, 6.81, 34.18], [0.72, 4.21, 34.06], [3.0, 4.2, 34.04], [1.89, 1.53, 33.79], [1.73, 5.87, 31.98], [4.66, 3.36, 31.74], [-0.01, 8.1, 31.81], [3.3, 8.19, 31.85], [2.55, 2.15, 28.69], [0.71, 4.36, 29.65], [2.92, 4.68, 29.86], [4.45, 6.87, 28.98], [4.42, 10.42, 53.76], [0.6, 8.22, 53.73], [2.81, 8.24, 53.67], [1.47, 13.62, 53.57], [1.65, 9.73, 51.53], [4.18, 14.97, 51.59], [-0.08, 12.17, 51.66], [3.18, 12.19, 51.71], [1.5, 13.43, 49.54], [0.92, 0.29, 49.4], [3.2, 0.3, 49.4], [4.37, 10.76, 49.27], [4.2, 14.72, 47.34], [0.41, 12.15, 47.2], [2.7, 12.16, 47.2], [1.67, 9.47, 47.07], [1.49, 13.65, 45.01], [4.36, 10.99, 45.01], [0.08, 8.2, 45.01], [3.36, 8.22, 45.01], [1.67, 9.47, 42.95], [0.41, 12.15, 42.81], [2.7, 12.16, 42.81], [4.2, 14.72, 42.68], [4.36, 10.76, 40.75], [0.58, 8.2, 40.61], [2.87, 8.21, 40.61], [1.5, 13.42, 40.47], [1.65, 9.7, 38.41], [4.19, 14.94, 38.42], [-0.09, 12.16, 38.42], [3.19, 12.17, 38.42], [1.5, 13.42, 36.36], [0.92, 0.29, 36.22], [3.2, 0.3, 36.22], [4.37, 10.76, 36.09], [4.31, 14.56, 34.24], [0.49, 12.15, 34.12], [2.72, 12.19, 34.15], [1.66, 9.51, 33.84], [2.73, 14.4, 30.76], [4.42, 10.89, 32.09], [-0.05, 15.61, 29.94], [5.18, 0.51, 31.92], [1.59, 9.34, 29.92], [1.68, 11.83, 31.11], [3.38, 11.71, 29.7], [0.37, 12.71, 28.7]], "relaxed_positions_A": [[4.5, 3.33, 6.89], [3.13, 4.77, 6.72], [-0.03, 1.6, 6.72], [2.88, 2.13, 7.18], [0.55, 4.49, 7.54], [0.28, 0.2, 7.46], [2.95, 2.19, 8.76], [4.29, 3.17, 8.9], [0.4, 0.3, 9.14], [1.69, 2.77, 9.57], [3.14, 0.81, 9.57], [0.31, 4.31, 9.85], [1.39, 1.03, 10.93], [-0.04, 2.54, 11.28], [4.03, 4.49, 11.28], [1.27, 5.02, 11.54], [2.86, 2.11, 12.03], [4.16, 3.08, 12.05], [1.41, 5.12, 13.15], [1.1, 0.81, 13.17], [4.3, 3.18, 13.66], [4.0, 0.39, 13.95], [1.55, 3.71, 13.95], [2.55, 1.89, 14.26], [5.31, 3.93, 15.36], [2.24, 0.15, 15.66], [0.8, 2.1, 15.66], [3.55, 2.63, 15.95], [1.25, 5.0, 16.44], [0.94, 0.69, 16.46], [3.69, 2.73, 17.56], [5.0, 3.7, 17.58], [1.08, 0.8, 18.07], [2.39, 3.28, 18.36], [3.83, 1.33, 18.36], [0.94, 4.77, 18.67], [2.08, 1.54, 19.77], [0.63, 3.03, 20.08], [4.7, 4.99, 20.08], [0.33, 0.24, 20.36], [3.53, 2.61, 20.85], [4.84, 3.58, 20.87], [0.47, 0.35, 21.97], [1.77, 1.31, 21.99], [4.98, 3.7, 22.48], [4.66, 0.88, 22.74], [2.22, 4.22, 22.77], [3.24, 2.39, 23.09], [0.47, 4.42, 24.21], [2.93, 0.65, 24.5], [1.51, 2.61, 24.48], [4.32, 3.04, 24.77], [0.3, 0.24, 25.15], [1.62, 1.2, 25.27], [4.36, 3.17, 26.41], [0.12, 4.19, 26.41], [1.67, 1.25, 26.88], [2.95, 3.69, 26.94], [4.53, 1.8, 27.29], [0.05, 0.05, 27.36], [0.6, 8.6, 6.89], [4.74, 10.04, 6.72], [1.58, 6.87, 6.72], [4.49, 7.4, 7.18], [2.16, 9.76, 7.54], [1.89, 5.48, 7.46], [4.57, 7.46, 8.76], [0.39, 8.45, 8.9], [2.02, 5.57, 9.14], [3.3, 8.04, 9.57], [4.75, 6.08, 9.57], [1.92, 9.58, 9.85], [3.0, 6.3, 10.93], [1.57, 7.81, 11.28], [0.13, 9.76, 11.28], [2.88, 10.29, 11.54], [4.47, 7.39, 12.03], [0.26, 8.35, 12.05], [3.02, 10.39, 13.15], [2.71, 6.08, 13.17], [0.4, 8.45, 13.66], [0.1, 5.66, 13.95], [3.16, 8.98, 13.95], [4.16, 7.16, 14.26], [1.41, 9.2, 15.36], [3.85, 5.42, 15.66], [2.41, 7.37, 15.66], [5.17, 7.9, 15.95], [2.86, 10.27, 16.44], [2.55, 5.96, 16.46], [-0.21, 8.0, 17.56], [1.1, 8.97, 17.58], [2.69, 6.07, 18.07], [4.0, 8.55, 18.36], [-0.07, 6.6, 18.36], [2.55, 10.04, 18.67], [3.69, 6.81, 19.77], [2.24, 8.31, 20.08], [0.8, 10.26, 20.08], [1.94, 5.51, 20.36], [5.15, 7.89, 20.85], [0.94, 8.85, 20.87], [2.08, 5.62, 21.97], [3.38, 6.58, 21.99], [1.05, 8.93, 22.51], [0.77, 6.18, 22.76], [3.83, 9.46, 22.74], [4.83, 7.63, 23.13], [2.07, 9.68, 24.12], [4.53, 5.95, 24.51], [3.16, 7.93, 24.59], [0.49, 8.51, 25.1], [1.89, 5.59, 25.2], [3.23, 6.49, 25.37], [0.48, 8.49, 26.76], [1.74, 9.42, 27.25], [3.36, 6.51, 26.97], [4.68, 9.08, 27.53], [0.7, 7.04, 27.48], [1.69, 5.21, 27.41], [2.21, 13.87, 6.89], [0.84, 15.31, 6.72], [3.19, 12.14, 6.72], [0.59, 12.67, 7.18], [3.77, 15.03, 7.54], [3.5, 10.75, 7.46], [0.67, 12.73, 8.76], [2.0, 13.72, 8.9], [3.63, 10.84, 9.14], [4.91, 13.31, 9.57], [0.85, 11.35, 9.57], [3.53, 14.85, 9.85], [4.61, 11.57, 10.93], [3.19, 13.08, 11.28], [1.74, 15.03, 11.28], [4.49, 15.56, 11.54], [0.57, 12.66, 12.03], [1.87, 13.62, 12.05], [4.63, 15.66, 13.15], [4.32, 11.35, 13.17], [2.01, 13.72, 13.66], [1.71, 10.93, 13.95], [4.77, 14.25, 13.95], [0.26, 12.43, 14.26], [3.02, 14.47, 15.36], [-0.05, 10.69, 15.66], [4.02, 12.64, 15.66], [1.27, 13.17, 15.95], [4.47, 15.54, 16.44], [4.16, 11.24, 16.46], [1.41, 13.27, 17.56], [2.71, 14.24, 17.58], [4.3, 11.34, 18.07], [0.1, 13.82, 18.36], [1.55, 11.87, 18.36], [4.16, 15.31, 18.67], [-0.21, 12.08, 19.77], [3.85, 13.58, 20.08], [2.41, 15.53, 20.08], [3.55, 10.79, 20.36], [1.25, 13.16, 20.85], [2.55, 14.12, 20.87], [3.69, 10.89, 21.97], [5.0, 11.85, 21.99], [2.69, 14.21, 22.48], [2.38, 11.42, 22.75], [-0.08, 14.74, 22.75], [0.94, 12.95, 23.08], [3.68, 14.97, 24.16], [0.66, 11.19, 24.49], [4.68, 13.12, 24.46], [1.92, 13.77, 24.75], [3.55, 10.69, 25.17], [4.84, 11.71, 25.25], [2.04, 13.77, 26.38], [3.39, 14.71, 26.51], [4.96, 11.82, 26.85], [0.79, 14.4, 27.18], [2.14, 12.28, 26.93], [3.32, 10.67, 27.38], [4.72, 2.66, 53.68], [0.91, 0.46, 53.65], [3.11, 0.48, 53.59], [1.77, 5.86, 53.49], [1.96, 1.96, 51.45], [4.49, 7.21, 51.51], [0.23, 4.41, 51.58], [3.48, 4.43, 51.63], [1.81, 5.67, 49.45], [0.55, 8.34, 49.32], [2.83, 8.35, 49.32], [4.67, 3.0, 49.19], [4.5, 6.95, 47.26], [0.72, 4.39, 47.12], [3.0, 4.4, 47.12], [1.97, 1.7, 46.98], [1.79, 5.89, 44.92], [4.66, 3.22, 44.93], [0.39, 0.44, 44.93], [3.66, 0.46, 44.93], [1.97, 1.7, 42.87], [0.72, 4.39, 42.73], [3.0, 4.4, 42.73], [4.5, 6.95, 42.6], [4.67, 3.0, 40.66], [0.89, 0.44, 40.53], [3.17, 0.45, 40.53], [1.8, 5.66, 40.39], [1.96, 1.93, 38.33], [4.49, 7.18, 38.34], [0.22, 4.39, 38.33], [3.49, 4.41, 38.33], [1.81, 5.66, 36.28], [0.55, 8.34, 36.14], [2.83, 8.35, 36.14], [4.67, 3.0, 36.01], [4.46, 6.92, 34.11], [0.68, 4.33, 33.99], [2.96, 4.32, 33.97], [1.86, 1.66, 33.75], [1.69, 5.92, 31.87], [4.61, 3.44, 31.73], [-0.07, 8.11, 31.7], [3.25, 8.24, 31.75], [2.57, 2.1, 28.72], [0.7, 4.3, 29.6], [2.92, 4.67, 29.8], [4.44, 6.89, 28.99], [4.39, 10.57, 53.68], [0.57, 8.37, 53.65], [2.77, 8.38, 53.59], [1.44, 13.76, 53.49], [1.62, 9.87, 51.45], [4.15, 15.12, 51.51], [-0.11, 12.32, 51.58], [3.14, 12.34, 51.63], [1.47, 13.57, 49.45], [0.89, 0.44, 49.32], [3.17, 0.45, 49.32], [4.33, 10.91, 49.19], [4.16, 14.86, 47.26], [0.38, 12.3, 47.12], [2.66, 12.31, 47.12], [1.64, 9.61, 46.98], [1.45, 13.79, 44.92], [4.32, 11.13, 44.93], [0.05, 8.35, 44.93], [3.32, 8.36, 44.93], [1.64, 9.61, 42.87], [0.38, 12.3, 42.73], [2.66, 12.31, 42.73], [4.16, 14.86, 42.6], [4.33, 10.91, 40.66], [0.55, 8.34, 40.53], [2.83, 8.35, 40.53], [1.47, 13.56, 40.39], [1.62, 9.84, 38.33], [4.16, 15.08, 38.34], [-0.12, 12.3, 38.33], [3.16, 12.32, 38.33], [1.47, 13.56, 36.28], [0.89, 0.44, 36.14], [3.17, 0.45, 36.14], [4.33, 10.91, 36.01], [4.31, 14.68, 34.23], [0.46, 12.25, 34.01], [2.7, 12.41, 33.97], [1.62, 9.63, 33.72], [2.6, 14.22, 31.13], [4.34, 10.92, 32.0], [-0.09, 15.58, 29.93], [5.13, 0.57, 31.84], [1.5, 9.3, 29.78], [1.53, 11.69, 31.1], [3.24, 11.72, 29.65], [0.37, 12.73, 28.72]], "largest_force_eV_per_A": 0.013}, "notes_on_the_results": {"warnings": ["Alone, the slab of CaP carries a field, by which its bare levels were moved 0.13 eV.", "Alone, the slab of CaP has states deep in its gap, as a face that isn't fully reconstructed does. Its bare levels, the dipole and the work may therefore be far from a real surface's, and so may the line-up where the crystals hardly bond.", "The joined cell has next to no gap in r²SCAN, so the offsets depend on how the states there are filled.", "The joined cell has rearranged, moving an atom of Ca in CaP by 2.8 Å, and another search could end elsewhere."]}, "run_times": ["structure search with the learned potential PET-MAD and D3 (276 atoms): 1,072 s on 16 vCPUs (AMD EPYC).", "r²SCAN+rVV10 potentials and edges of a bulk crystal in our DFT code, 2 runs (12 atoms): 6 to 7 s each on 16 vCPUs (AMD EPYC).", "HSE06 band edges of a bulk crystal in our DFT code, 2 runs (12 atoms): 13 to 29 s each on 16 vCPUs (AMD EPYC, Intel Xeon).", "r²SCAN+rVV10 relaxation of a slab in our DFT code, 3 runs (96 to 276 atoms): 195 to 3,684 s each on 16 vCPUs (AMD EPYC, Intel Xeon).", "r²SCAN+rVV10 single point of a slab in our DFT code, 3 runs (96 to 276 atoms): 66 to 505 s each on 16 vCPUs (AMD EPYC)."]}